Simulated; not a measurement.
{"series": "Adsorption of the hydrides of Si, P, S and Cl on bare C54-TiSi₂(001), beyond DFT", "what_changes": "the element", "about": "These values are gathered from the members' own records, and the series may have further members that aren't given here. A pair of members is compared in the methods that have both. The methods disagree on it if two put it in opposite orders, each by more than any stated margin, and it's otherwise too close to tell if one is within that margin. Signs are counted likewise. A percentage is null where the mean size is within the margin. Agreement between methods doesn't show that they're right.", "quantities": [{"quantity": "adsorption energy, in eV", "methods_and_checks": ["Plane-wave PAW DFT, with one adsorbate in a periodic slab's cell. A learned potential proposed the poses, r²SCAN+rVV10 relaxed the best, and the other functionals took its lowest structure, which they relaxed again on metals and left as it was elsewhere, so another form may be lower in them. Each value is for the lowest structure found in which the adsorbate stays whole, counted from the clean slab and the free adsorbate, and is negative for binding. A member that reacted in every start, or in effect in its lowest structure, is missing. Reactions weren't searched for and no barrier was calculated, so a member with no remark on a lower product may be only metastable too. Members can also differ in their cell, as each one's coverage shows, and unlike surfaces in their slab's thickness and in how fully they're ended. The methods beyond DFT are single points on r²SCAN+rVV10's structures. The RPA takes the whole slab and PBEsol's orbitals, and rSE adds renormalised single excitations. A CCSD(T)-corrected value is RPA+rSE's on the slab, or failing that r²SCAN+rVV10's, plus CCSD(T)'s difference from it on a capped cluster."], "members": [{"member": "SiH4", "note": "0.6 per nm²; H bonded to the surface's Ti at 1.85 Å; counted from a metastable form of the clean slab; in r²SCAN+rVV10 its class is unchecked against measurements; its own record has a doubt; in RPA its class is unchecked against measurements", "RPA": -0.58, "r²SCAN+rVV10": -1.02, "rev-vdW-DF2": -0.95, "optB88-vdW": -0.98, "RPBE": -0.37}, {"member": "H2S", "note": "0.6 per nm²; S bonded to the surface's Ti at 2.60 Å; counted from a metastable form of the clean slab; the search also met a lower product of a reaction, at -1.81 eV in r²SCAN+rVV10; in r²SCAN+rVV10 its class is unchecked against measurements; in RPA its class is unchecked against measurements", "RPA": -0.74, "r²SCAN+rVV10": -0.92, "rev-vdW-DF2": -0.9, "optB88-vdW": -0.93, "RPBE": -0.43}, {"member": "HCl", "note": "0.6 per nm²; Cl bonded to the surface's Ti at 2.65 Å; counted from a metastable form of the clean slab; in r²SCAN+rVV10 its class is unchecked against measurements; its own record has a doubt; in RPA its class is unchecked against measurements. ", "RPA": -0.38, "r²SCAN+rVV10": -0.54, "RPBE": -0.12}], "agreement": {"margin": 0.05, "all methods": {"on_each_member's_sign": {"agree": 3, "disagree": 0}, "on_each_pair's_order": {"agree": 2, "disagree": 1}}, "r²SCAN+rVV10 against RPA": {"on_each_member's_sign": {"agree": 3, "disagree": 0}, "on_each_pair's_order": {"agree": 2, "disagree": 1}, "mean_difference": -0.26, "mean_absolute_difference_as_percent_of_the_mean_size": 45.9, "mean_absolute_difference_in_changes_between_members_as_percent_of_their_mean_size": 77.8}, "RPBE against RPA": {"on_each_member's_sign": {"agree": 3, "disagree": 0}, "on_each_pair's_order": {"agree": 3, "disagree": 0}, "mean_difference": 0.26, "mean_absolute_difference_as_percent_of_the_mean_size": 45.9, "mean_absolute_difference_in_changes_between_members_as_percent_of_their_mean_size": 27.8}, "rev-vdW-DF2 against RPA": {"on_each_member's_sign": {"agree": 2, "disagree": 0}, "on_each_pair's_order": {"agree": 0, "disagree": 0, "too_close_to_tell": 1}, "mean_difference": -0.265, "mean_absolute_difference_as_percent_of_the_mean_size": 40.2, "mean_absolute_difference_in_changes_between_members_as_percent_of_their_mean_size": 131.2}, "optB88-vdW against RPA": {"on_each_member's_sign": {"agree": 2, "disagree": 0}, "on_each_pair's_order": {"agree": 0, "disagree": 0, "too_close_to_tell": 1}, "mean_difference": -0.295, "mean_absolute_difference_as_percent_of_the_mean_size": 44.7, "mean_absolute_difference_in_changes_between_members_as_percent_of_their_mean_size": 131.2}}}]}